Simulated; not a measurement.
{"formula": "FrNa2Be6(BO3)5", "space_group": "C2", "property": "effective masses", "method": {"name": "r²SCAN without spin–orbit coupling or phonons, as the bare bands' conductivity masses, averaged over each edge's carriers at 300 K", "program": "The DFT code and BoltzTraP2 26.3.1"}, "notes": ["A carrier's mass is the harmonic mean over directions.", "The distance to the next band is the least at one k-point, among the states within 0.1 eV of the edge.", "A density-of-states mass gives the effective density of states at 300 K, and can lie under the conductivity mass where a band isn't parabolic.", "The remaining notes are on the crystal's structure and ground state.", "Nearly all the compounds of Fr from which the hull is built are copies of like elements' compounds, so a missing competing phase is likelier than usual.", "The gap in r²SCAN is typically 20 to 30% too narrow, by our tests."], "caution": "Some of these results are doubtful; see the notes after them.", "structure": {"cell": {"a": 13.902, "b": 4.421, "c": 10.849, "beta": 103.19}, "sites": [["Fr", "2a", 0, 0.016, 0], ["Na", "4c", 0.1859, 0.5366, 0.5412], ["Be", "4c", 0.0123, 0.5435, 0.6346], ["Be", "4c", 0.1424, 0.0436, 0.7013], ["Be", "4c", 0.2428, 0.5397, 0.0779], ["B", "2b", 0, 0.0497, 0.5], ["B", "4c", 0.1621, 0.5424, 0.8356], ["B", "4c", 0.1666, 0.5271, 0.2766], ["O", "2b", 0, 0.7407, 0.5], ["O", "4c", 0.0537, 0.2073, 0.6011], ["O", "4c", 0.0888, 0.5229, 0.3328], ["O", "4c", 0.1095, 0.6972, 0.7314], ["O", "4c", 0.1562, 0.5224, 0.1488], ["O", "4c", 0.1642, 0.2333, 0.8339], ["O", "4c", 0.2116, 0.6985, 0.9395], ["O", "4c", 0.2384, 0.0355, 0.6412]], "relaxed_in": "r²SCAN", "starting_structure": "a guess, made by putting other elements into another crystal's structure, with its cell estimated from like compounds, by learned potentials and a fit to DFT's volumes"}, "values": {"electron_mass_mₑ": 0.54, "electron_masses_by_direction_mₑ": {"along b": 0.48, "at 5° from the normal to the ab plane": 0.56, "at 5° from a": 0.58}, "electron_density_of_states_mass_mₑ": 0.53, "effective_density_of_conduction_states_at_300_K_per_cm3": 9.7e+18, "conduction_bottom_at": "Γ", "distance_to_the_next_conduction_band_eV": 1.14, "hole_mass_mₑ": 12, "hole_masses_by_direction_mₑ": {"at 12° from [10−1]": 6.3, "at 20° from the normal to the ab plane": 15, "along b": 34}, "hole_density_of_states_mass_mₑ": 10, "effective_density_of_valence_states_at_300_K_per_cm3": 8e+20, "valence_top_at": "Γ", "distance_to_the_next_valence_band_eV": 0.0}, "ground_state": {"method": "r²SCAN", "program": "dft", "energy_above_hull_meV_per_atom": 5, "magnetic_order": "none"}, "notes_on_the_results": {"on_the_method": {"known_error": "We have no test on bands as narrow as its holes', whose masses depend strongly on the functional, and whose real carriers often hop as small polarons, while in our tests the electrons' masses of 12 semiconductors were 8% off HSE06's."}}, "run_times": {"this_property": ["r²SCAN single point with band energies, 5 runs (29 atoms, 30 k-points): from 27 s (bands at 56 k-points) to 2.5 min (bands at 320 k-points) on 16 vCPUs (Intel Xeon), summing to 7.4 min.", "BoltzTraP2, band interpolation and Boltzmann transport (29 atoms, 5 bands, 498 irreducible k-points): 5 s on 4 vCPUs (AMD EPYC).", "Together these used 2.0 vCPU-hours."]}}